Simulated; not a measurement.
{"reaction": "Mo(N(CH3)2)4 + H2O2 → Mo(N(CH3)2)3(OOH) + HN(CH3)2", "what": "Protolysis in the gas: the OOH of H2O2 takes the place of N(CH3)2 on Mo, and that leaves with its H.", "about": "One reaction of two uncharged molecules in the gas. The first is a precursor for atomic layer or chemical vapour deposition, a fragment of one or the product of its earlier exchanges, and the other a co-reactant, etchant, by-product or radical that it may meet. Such reactions run where doses overlap, and are only analogues of those on a surface. The reaction was listed by rule, so the same pair may react faster in another way, and its molecules may never have been made. Each is taken as a monomer, though some, such as BH3 and many of Al's, dimerise. Formulas show which atoms are joined, and no multiple bonds.", "method": {"program": "PySCF 2.15.1, in Gaussian basis sets with density fitting. Elements beyond Kr have scalar-relativistic core potentials, and lighter ones no relativity.", "search": "The learned potential OrbMol-v2 searched each molecule's shapes, conformers and spins. It sought the path from random guesses with the bonds half made, and by drawing the free molecules together, and followed each saddle down on both sides. Isomers of one complex are taken to interconvert freely.", "structures": "The lowest few forms of each molecule and the lowest path's saddles were relaxed in ωB97X-D3(BJ), in def2-TZVP with def2-SVP on C and H. So were that path's intermediates, and the reactants' complex and the deepest one where the potential binds them by over 34 kJ/mol, in one whole spin. That functional also gave the harmonic vibrations (by finite differences), the dipoles, the Mayer bond orders and the Hirshfeld charges, whose free atoms are spherical, spin-restricted Hartree–Fock ones. A structure that is marked as repeated is ωB97X-V's instead, as are its vibrations.", "energies": "Single points on those structures in def2-TZVPD, with no counterpoise correction. ωB97M-V is the main method, and each molecule has the spin that is lowest in it. Open shells are unrestricted, and so is a singlet saddle, pair's complex or molecule with a partly filled d shell, where ωB97X-D3(BJ) finds that lower. Those states were tested for stability only in that functional, from which the others start. The d⁰ molecules of Cr, Ru and Os were tested too, unless a doubt says otherwise, but are taken as open shells only where all four functionals prefer that by 8 kJ/mol or more, since exact exchange favours it. Other singlet molecules are restricted and untested. r²SCAN has no exact exchange, and usually puts barriers too low. Spin–orbit coupling is left out, but for the levels of free O, OH and halogen atoms, which are from separate first-order PBE0 runs in our DFT code.", "thermal_terms": "Ideal gases at 1 bar, of rigid rotors with unscaled harmonic vibrations, each in one conformer. The entropy of modes under about 100 cm⁻¹ is damped by Grimme's formula. All the methods share these terms.", "rates": "Transition-state theory from the free reactants over each saddle, with Eckart's tunnelling. That is in series with their meeting, as hard spheres 5 Å across, and with the products' parting, by detailed balance with such a meeting (or for a single product, with its falling apart at kT/h). They're forward rates, in the limit of high pressure, with any complex in a steady state. An error of 10 kJ/mol changes one eightfold at 300 °C. The shared entropies' error can be tenfold too, and isn't in the spread."}, "known_errors": ["Against measurements on small molecules, ωB97M-V missed three of our five marks. Its reaction enthalpies are off by 7 kJ/mol on average (8%) in 27 cases with no transition metal, which passed, and by 20 (24%) in 14 with one, which missed. Its 16 rates of abstraction are off threefold on average, which passed. Its 12 other rates are off twentyfold, and their changes between like cases by 106%, which missed. The worst are its only two of transition metals: Ti(NMe2)4 with NH3 is ten million times too slow, for no known reason, and Fe(CO)4 with H2, which changes spin, 20,000 times too fast. Its 20 activation energies are off by 7 kJ/mol (42%), which missed. In that order CCSD(T), which lacks that Ti case, is off by 6%, 16%, elevenfold, eightfold and 21%. Four more cases have no calculated rate. Nearly all the rates are of silanes and germanes, and none is of Mo, W, Ru, Rh or Ir, nor of an exchange between centres, a silylation, an addition to an oxo or a transfer of O.", "In 47 random cases with a rate, most of them small, a separate search from other random starts gave one over ten times higher in 1 (2%), by 300,000 times, and over ten times lower in 2.", "DFT refines only the potential's lowest saddle for a stage, unless that fails. "], "molecules": {"Mo(N(CH3)2)4": {"spin": "singlet", "reacting_bonds": ["Mo–N 1.93 Å, order 0.96"], "charges_e": ["Mo +0.64"], "dipole_D": 0.0, "symmetry_number": 4}, "H2O2": {"spin": "singlet", "reacting_bonds": ["H–O 0.97 Å, order 0.98"], "dipole_D": 1.85, "symmetry_number": 2}, "Mo(N(CH3)2)3(OOH)": {"spin": "singlet", "other_spins_over_it_kJ_mol": {"triplet": {"ωB97M-V": 25.0, "PW6B95-D3(BJ)": 29.6, "PBE0-D3(BJ)": 27.5, "r²SCAN-D4": 33.1}}, "reacting_bonds": ["Mo–O 1.89 Å, order 0.96; summed over that group's 2 donor atoms, 1.10"], "charges_e": ["Mo +0.66"], "dipole_D": 2.08, "symmetry_number": 1}, "HN(CH3)2": {"spin": "singlet", "reacting_bonds": ["H–N 1.01 Å, order 0.98"], "dipole_D": 1.07, "symmetry_number": 1}}, "reaction_enthalpy_at_298_K_kJ_mol": {"ωB97M-V": -41.0, "PW6B95-D3(BJ)": -45.7, "PBE0-D3(BJ)": -42.7, "r²SCAN-D4": -67.7, "range": "26.7 kJ/mol, 54% of their mean size", "signs": "agree"}, "of_which_zero_point_kJ_mol": 2.8, "reaction_entropy_at_298_K_J_mol_K": 27.4, "ωB97M-V_reaction_free_energy_at_1_bar_kJ_mol": {"100 °C": -51.3, "200 °C": -54.2, "300 °C": -57.0, "400 °C": -59.9}, "paths": [{"whole_spin": "singlet", "tries": 248, "path": "The lowest found. A lower one may exist.", "stages": [{"saddle_between": "the reactants' complex and the products' complex, by descents on the potential, whose saddle is like this one", "imaginary_mode_cm-1": "568i", "enthalpy_over_the_free_reactants_at_298_K_kJ_mol": {"ωB97M-V": -9.5, "PW6B95-D3(BJ)": -4.9, "PBE0-D3(BJ)": -4.3, "r²SCAN-D4": -18.8, "range": "14.5 kJ/mol, 155% of their mean size", "signs": "agree"}, "of_which_zero_point_kJ_mol": 3.9, "entropy_at_298_K_J_mol_K": -185.8, "parting": ["Mo–N 2.11 Å, order 0.67", "H–O 1.14 Å, order 0.61"], "forming": ["Mo–O 2.35 Å, order 0.40; summed over that group's 2 donor atoms, 0.47", "H–N 1.36 Å, order 0.33"], "charge_on_the_first_reactants_atoms_e": 0.14, "structure_Å": "Mo 0.00 0.00 0.00; C -0.36 -1.56 -2.55; H 0.73 -1.48 -2.52; H -0.72 -1.18 -3.53; H -0.64 -2.63 -2.49; N -0.96 -0.79 -1.47; C -2.40 -0.94 -1.43; H -2.88 -0.45 -2.30; H -2.70 -2.01 -1.45; H -2.81 -0.49 -0.52; C 1.77 1.06 -2.11; H 2.46 0.53 -2.78; H 2.13 2.10 -2.01; H 0.78 1.09 -2.59; N 1.67 0.41 -0.81; C 2.96 0.39 -0.13; H 2.86 -0.05 0.87; H 3.36 1.41 0.00; H 3.70 -0.19 -0.70; C 0.96 -2.83 0.58; H 0.52 -3.33 -0.30; H 1.93 -2.40 0.28; H 1.16 -3.62 1.34; N 0.10 -1.79 1.11; C -1.18 -2.32 1.56; H -1.05 -3.03 2.40; H -1.82 -1.50 1.93; H -1.72 -2.85 0.75; C -1.73 2.37 -0.46; H -1.26 2.99 -1.25; H -2.42 3.02 0.10; H -2.33 1.60 -0.96; N -0.74 1.78 0.43; C 0.06 2.85 1.04; H 0.52 3.48 0.26; H 0.86 2.43 1.66; H -0.57 3.50 1.67; O -0.16 0.56 3.06; H -0.75 1.06 2.46; O 0.91 0.22 2.15; H 0.67 -0.87 1.94"}], "lowest_complexes_found": [{"what": "the reactants' complex", "enthalpy_over_the_free_reactants_at_298_K_kJ_mol": {"ωB97M-V": -27.2, "PW6B95-D3(BJ)": -22.6, "PBE0-D3(BJ)": -20.4, "r²SCAN-D4": -29.8, "range": "9.4 kJ/mol, 38% of their mean size", "signs": "agree"}, "entropy_at_298_K_J_mol_K": -169.9, "parting": ["Mo–N 2.00 Å, order 0.79", "H–O 1.02 Å, order 0.87"], "forming": ["Mo–O 2.56 Å, order 0.26; summed over that group's 2 donor atoms, 0.30", "H–N 1.67 Å, order 0.10"], "charge_on_the_first_reactants_atoms_e": 0.02}]}], "rates": {"°C": [100, 200, 300, 400], "log10_rate_constant_cm3_per_molecule_and_s": {"ωB97M-V": [-14.7, -14.7, -14.7, -14.6], "PW6B95-D3(BJ)": [-15.4, -15.2, -15.1, -15.0], "PBE0-D3(BJ)": [-15.4, -15.3, -15.1, -15.0], "r²SCAN-D4": [-13.4, -13.7, -13.8, -13.9], "range": [2.0, 1.6, 1.3, 1.1]}, "ωB97M-V_log10_chance_per_collision": [-5.3, -5.4, -5.4, -5.4], "ωB97M-V_limited_at_300_°C_by": "a saddle", "ωB97M-V_tunnelling_factor_at_the_highest_saddle": [1.0, 1.0, 1.0, 1.0]}, "doubts": ["Some of these results are doubtful; see the notes after them."], "notes_on_the_results": {"doubts": ["Its highest saddle lies below the free reactants in electronic energy, where transition-state theory overstates the rate. No barrier was sought on the way into the complex before it."]}, "run_times": ["search over shapes, conformers and spins, with the learned potential OrbMol-v2, 2 runs (31 to 37 atoms): 236 to 263 s each on 16 vCPUs (AMD EPYC).", "ωB97X-D3(BJ) relaxations and vibrations, and single points in four functionals, in PySCF, 2 runs (31 to 37 atoms): 9,004 to 11,722 s each on 16 vCPUs (AMD EPYC).", "search over shapes, conformers and spins, with the learned potential OrbMol-v2, 2 runs (4 to 10 atoms): 14 to 25 s each on 4 vCPUs (AMD EPYC).", "ωB97X-D3(BJ) relaxations and vibrations, and single points in four functionals, in PySCF, 2 runs (4 to 10 atoms): 23 to 95 s each on 4 vCPUs (AMD EPYC).", "search for a reaction's path, with the learned potential OrbMol-v2, 2 runs (41 atoms): 3,990 to 5,961 s each on 16 vCPUs (AMD EPYC).", "ωB97X-D3(BJ) saddle search and vibrations, and single points in four functionals, in PySCF (41 atoms): 6,289 s on 32 vCPUs (AMD EPYC).", "ωB97X-D3(BJ) relaxation of a complex, its vibrations, and single points in four functionals, in PySCF, 2 runs (41 atoms): 7,678 to 21,320 s each on 32 vCPUs (AMD EPYC, Intel Xeon).", "ωB97X-V relaxation of a complex, its vibrations, and single points in four functionals, in PySCF (41 atoms): 27,254 s on 32 vCPUs (Intel Xeon)."]}